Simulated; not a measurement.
{"series": "Paramagnetic pairs with Si on a site of Ge in germanium, at the charge 0", "what_changes": "its partner (a small v is a vacancy)", "about": "These values are gathered from the members' own records, and the series may have further members that aren't given here. A pair of members is compared in the methods that have both. The methods disagree on it if two put it in opposite orders, each by more than any stated margin, and it's otherwise too close to tell if one is within that margin. Signs are counted likewise. A percentage is null where the mean size is within the margin. Agreement between methods doesn't show that they're right.", "quantities": [{"quantity": "the principal hyperfine coupling of ⁷³Ge, for the shell and along the axis where it's largest in HSE06, in MHz", "methods_and_checks": ["These are calculated by DFT in VASP, in HSE06, a dielectric-dependent PBE0, r²SCAN and PBEsol, all at HSE06's static structure, with no spin–orbit coupling. Even in the hybrids, a small isotropic part can be off by tens of per cent or more for that reason, as each record's tests on radicals show. Each cell has one k-point. For the same spin density a coupling goes as 1/S. Against measured couplings, HSE06's median error in size was 7% for nuclei other than transition-metal guests' own, which passed our check, and 39% for those, which missed it: d³ and d⁵ ions were too small, and the d⁷ and d⁸ ions of Co, Ni and Cu too large."], "members": [{"member": "H_i, S = 1/2", "note": "never the lowest charge; its spin is spread widely. In PBEsol this coupling differs between the one k-point and a mesh by 16% of the larger.", "HSE06": -104.0, "DD-PBE0": -54.9, "r²SCAN": -86.3, "PBEsol": -39.5}, {"member": "N_Ge, S = 1/2", "note": "In PBEsol this coupling differs between the one k-point and a mesh by 13% of the larger.", "HSE06": -201.0, "DD-PBE0": -159.0, "r²SCAN": -186.0, "PBEsol": -117.0}], "agreement": {"margin": 1.0, "all methods": {"on_each_member's_sign": {"agree": 2, "disagree": 0}, "on_each_pair's_order": {"agree": 1, "disagree": 0}}, "DD-PBE0 against HSE06": {"on_each_member's_sign": {"agree": 2, "disagree": 0}, "on_each_pair's_order": {"agree": 1, "disagree": 0}, "mean_difference": 45.5, "mean_absolute_difference_as_percent_of_the_mean_size": 29.9, "mean_absolute_difference_in_changes_between_members_as_percent_of_their_mean_size": 7.3}, "r²SCAN against HSE06": {"on_each_member's_sign": {"agree": 2, "disagree": 0}, "on_each_pair's_order": {"agree": 1, "disagree": 0}, "mean_difference": 16.4, "mean_absolute_difference_as_percent_of_the_mean_size": 10.7, "mean_absolute_difference_in_changes_between_members_as_percent_of_their_mean_size": 2.8}, "PBEsol against HSE06": {"on_each_member's_sign": {"agree": 2, "disagree": 0}, "on_each_pair's_order": {"agree": 1, "disagree": 0}, "mean_difference": 74.2, "mean_absolute_difference_as_percent_of_the_mean_size": 48.7, "mean_absolute_difference_in_changes_between_members_as_percent_of_their_mean_size": 20.1}}}]}